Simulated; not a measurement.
{"formula": "Sr2LuOsO6", "space_group": "P2_1/c", "property": "a calculation that gave no result", "of": {"calculation": "magnetocrystalline anisotropy", "settings": {"functional": "r2SCAN", "self-consistent": false}}, "method": {"name": "magnetocrystalline anisotropy, for the crystal as relaxed in r²SCAN", "program": "dft"}, "notes": ["The remaining notes are on the crystal's structure and ground state.", "The magnetic orders were compared without spin–orbit coupling, which is strong on Os, and can change which is lowest.", "r²SCAN can choose the wrong magnetic order, or give one to a crystal that really has none."], "caution": "The crystal's structure or ground state is in some doubt; see the notes after the results.", "structure": {"cell": {"a": 5.745, "b": 5.763, "c": 9.934, "beta": 125.12}, "sites": [["Sr", "4e", 0.2564, 0.0285, 0.7507], ["Lu", "2a", 0, 0, 0], ["Os", "2d", 0.5, 0, 0.5], ["O", "4e", 0.1982, 0.0133, 0.2632], ["O", "4e", 0.2646, 0.7051, 0.0338], ["O", "4e", 0.3316, 0.2295, 0.0347]], "relaxed_in": "r²SCAN", "starting_structure": "a guess, made by putting other elements into another crystal's structure, and relaxing or resizing it with learned potentials"}, "ground_state": {"method": "r²SCAN", "program": "dft", "energy_above_hull_meV_per_atom": 0, "magnetic_order": "antiferromagnetic"}, "notes_on_the_results": {"notes": ["The anisotropy is not settled, since second variation couldn't be solved, and self-consistent runs alone aren't made for an order of so low a symmetry. The finest k-mesh has 60 points, with a smearing of 0.05 eV.", "The remaining notes are on the crystal's structure and ground state.", "Without a U, the gap in r²SCAN of a compound with moments on an open d shell can be several times too narrow."]}, "run_times": {"this_calculation": ["r²SCAN single point with force-theorem magnetic anisotropy, stopped by an error (20 atoms, 60 k-points, spin-polarised): 61 s on 16 vCPUs (Intel Xeon).", "r²SCAN single point (20 atoms, 60 k-points, spin-polarised): 20 s on 16 vCPUs (AMD EPYC).", "pymatgen, Ewald sums of magnetic dipoles: 1 s on 4 vCPUs (AMD EPYC).", "Together these used 22 vCPU-minutes."]}}